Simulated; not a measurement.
{"material": "amorphous Si₈₃Mg₁₁La₆ oxide", "family": "silicate, aluminate and oxynitride glasses", "design": {"Al": 0, "Mg": 11, "Sr": 0, "La": 6, "Y": 0, "Sc": 0, "Ta": 0, "Ti": 0, "nitrogen": 0}, "nominal_atomic_percent": {"Si": 29.02, "Mg": 3.85, "La": 2.1, "O": 65.03}, "method": "One small cell of this glass, which a learned potential quenched from the melt. r²SCAN in the DFT code relaxed the atoms without spin, in a cell whose volume the potential had set, and HSE06 was run on the result. A gap lies between a cell's highest filled and lowest empty levels at Γ, so tail and defect states count. The formation energy is from the elements' crystals and O₂ and N₂ molecules, with no correction. The quench is many orders of magnitude faster than any real melt's, and the glass has no hydrogen or pores, so a deposited film may be denser or lighter. This composition may crystallise or unmix when it is really melted.", "check_against_measurements": "None of these values has been checked against measurements.", "atoms_in_the_cell": {"La": 2, "Mg": 3, "O": 52, "Si": 23}, "shows_crystalline_order": false, "formation_energy_ev_per_atom": -2.934, "r2scan_gap_ev": 4.384, "hse06_gap_ev": 5.509, "relaxation": {"converged": true, "steps": 11, "energy_change_ev": -0.142, "largest_force_left_ev_per_angstrom": 0.032}, "structure_from_the_learned_potential": {"cubic_cell_side_angstrom": 10.597, "positions_angstrom": {"La": [[10.161, 4.125, 7.213], [4.325, 8.302, 9.196]], "Mg": [[8.898, 0.201, 1.978], [8.0, 4.146, 9.745], [2.342, 3.774, 9.138]], "O": [[0.193, 6.301, 0.928], [5.107, 10.049, 8.103], [9.31, 7.429, 5.499], [5.858, 9.16, 0.634], [3.711, 5.273, 9.4], [6.027, 2.919, 3.46], [3.492, 10.052, 0.695], [1.997, 5.766, 2.704], [7.587, 7.681, 9.979], [1.601, 4.029, 0.866], [4.826, 9.681, 3.057], [0.02, 5.397, 4.792], [0.631, 4.907, 9.229], [0.263, 7.584, 3.354], [2.737, 3.342, 7.271], [1.226, 10.076, 6.91], [8.69, 3.925, 5.5], [8.177, 5.929, 3.725], [1.634, 2.913, 3.206], [1.669, 0.306, 2.405], [8.464, 5.64, 8.457], [9.913, 1.592, 6.763], [6.179, 4.371, 10.038], [1.84, 8.3, 1.481], [5.811, 10.155, 5.559], [9.522, 3.986, 0.491], [6.767, 6.985, 1.77], [9.97, 1.554, 2.95], [0.911, 0.868, 4.836], [3.865, 4.017, 2.52], [8.401, 9.119, 1.462], [9.506, 0.429, 8.995], [7.32, 0.761, 7.372], [4.242, 3.802, 5.131], [5.615, 5.614, 3.732], [5.895, 6.493, 8.463], [1.059, 2.148, 9.281], [6.688, 8.154, 4.082], [9.393, 9.895, 5.977], [2.392, 8.102, 8.232], [7.721, 8.092, 7.435], [0.951, 10.294, 10.522], [8.57, 2.855, 8.464], [1.322, 7.588, 5.825], [5.433, 1.106, 1.526], [7.837, 2.163, 1.724], [9.928, 1.554, 0.66], [5.261, 4.148, 7.519], [9.556, 3.94, 2.882], [7.082, 0.323, 3.382], [4.883, 1.724, 6.653], [10.313, 8.173, 7.801]], "Si": [[9.154, 4.733, 4.218], [6.803, 6.67, 3.366], [9.119, 8.454, 6.718], [6.535, 1.7, 2.573], [1.909, 9.892, 1.154], [1.09, 6.991, 2.094], [2.276, 4.181, 2.368], [1.229, 8.467, 7.232], [5.757, 0.395, 6.976], [4.211, 3.221, 6.668], [4.9, 10.171, 1.506], [8.698, 1.363, 7.917], [0.138, 7.028, 4.859], [0.149, 1.027, 9.933], [9.397, 2.766, 1.747], [0.092, 0.308, 6.104], [5.209, 4.973, 8.933], [7.264, 8.234, 0.847], [0.951, 1.441, 3.344], [4.952, 4.126, 3.736], [0.316, 4.857, 0.195], [6.13, 9.684, 4.078], [7.503, 6.91, 8.565]]}}, "structure_relaxed_by_dft": {"cubic_cell_side_angstrom": 10.597, "positions_angstrom": {"La": [[10.106, 4.169, 7.2], [4.323, 8.256, 9.165]], "Mg": [[8.894, 0.203, 1.99], [7.977, 4.179, 9.743], [2.34, 3.771, 9.061]], "O": [[0.181, 6.283, 0.914], [5.126, 9.983, 8.062], [9.282, 7.412, 5.502], [5.843, 9.181, 0.647], [3.695, 5.261, 9.389], [6.062, 2.974, 3.396], [3.48, 10.055, 0.77], [1.944, 5.762, 2.744], [7.497, 7.699, 9.941], [1.59, 4.028, 0.896], [4.854, 9.699, 3.084], [10.595, 5.402, 4.792], [0.642, 4.898, 9.216], [0.201, 7.59, 3.332], [2.761, 3.313, 7.223], [1.216, 10.083, 6.967], [8.666, 3.892, 5.436], [8.188, 5.924, 3.682], [1.627, 2.893, 3.229], [1.592, 0.275, 2.438], [8.437, 5.658, 8.448], [9.916, 1.594, 6.806], [6.183, 4.461, 10.1], [1.812, 8.287, 1.495], [5.923, 10.156, 5.559], [9.525, 3.961, 0.452], [6.781, 6.999, 1.738], [9.927, 1.577, 3.006], [0.895, 0.859, 4.87], [3.84, 4.039, 2.56], [8.417, 9.123, 1.416], [9.524, 0.445, 9.044], [7.328, 0.757, 7.454], [4.342, 3.815, 5.161], [5.619, 5.648, 3.699], [5.849, 6.483, 8.4], [1.098, 2.145, 9.291], [6.744, 8.173, 4.045], [9.402, 9.884, 5.998], [2.396, 8.053, 8.195], [7.703, 8.096, 7.417], [1.0, 10.293, 10.513], [8.584, 2.878, 8.488], [1.283, 7.625, 5.793], [5.418, 1.124, 1.526], [7.851, 2.156, 1.675], [10.013, 1.54, 0.708], [5.297, 4.042, 7.615], [9.582, 3.961, 2.838], [7.096, 0.345, 3.338], [4.9, 1.683, 6.654], [10.309, 8.149, 7.788]], "Si": [[9.153, 4.726, 4.191], [6.822, 6.683, 3.323], [9.11, 8.441, 6.726], [6.542, 1.727, 2.536], [1.898, 9.886, 1.182], [1.045, 6.977, 2.094], [2.247, 4.18, 2.394], [1.225, 8.464, 7.236], [5.789, 0.375, 6.987], [4.255, 3.198, 6.689], [4.905, 10.178, 1.531], [8.715, 1.376, 7.972], [0.107, 7.033, 4.845], [0.198, 1.036, 9.941], [9.415, 2.767, 1.725], [0.09, 0.312, 6.153], [5.203, 4.961, 8.959], [7.252, 8.26, 0.822], [0.91, 1.437, 3.374], [4.969, 4.153, 3.737], [0.319, 4.834, 0.173], [6.174, 9.696, 4.069], [7.448, 6.91, 8.529]]}}, "run_times": ["a learned potential's quench at 7 K/ps in LAMMPS, 4 melts to a run, 4 runs (398 to 400 atoms): 2,410 to 3,848 s each on 4 vCPUs (AMD EPYC).", "a learned potential's quench of 6 small cells in LAMMPS (80 atoms): 170 s on 4 vCPUs (Intel Xeon).", "r²SCAN relaxation, 6 runs (80 atoms): 35 to 119 s each on 16 vCPUs (Intel Xeon).", "r²SCAN single point, 6 runs (80 atoms): 7 to 14 s each on 16 vCPUs (Intel Xeon).", "HSE06 single point, 6 runs (80 atoms): 18 to 39 s each on 16 vCPUs (Intel Xeon)."]}